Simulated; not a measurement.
{"formula": "Rb3Ag(PO4)2", "space_group": "P-1", "property": "magnetic ground state among collinear orders", "method": {"name": "r²SCAN", "program": "dft", "known_error": "On insulators without a U in our tests, it told rightly whether a magnet has a net moment or is an antiferromagnet in 124 of 135, missed measured ordered moments by 0.4 μB on average, and gave an order to 9 of 22 that really have none. Its competing phases and elements may have used any of our builds. Put on one zero, their energies agreed within 0.13 meV per atom in nine of ten, but about one magnetic run in fifty ended in another state."}, "notes": ["In our tests on oxides and fluorides of Cu or Ag that is beyond divalent, the gap in r²SCAN was typically 45 to 65% narrower than HSE06's, which may itself be too wide."], "caution": "Some of these results are doubtful; see the notes after them.", "structure": {"cell": {"a": 4.949, "b": 6.754, "c": 7.928, "alpha": 97.67, "beta": 89.92, "gamma": 106.52}, "sites": [["Rb", "1a", 0, 0, 0], ["Rb", "2i", 0.2977, 0.581, 0.7299], ["Ag", "1b", 0, 0, 0.5], ["P", "2i", 0.4007, 0.8141, 0.2769], ["O", "2i", 0.3102, 1.0197, 0.3336], ["O", "2i", 0.2656, 0.1167, 0.704], ["O", "2i", 0.266, 0.6477, 0.3851], ["O", "2i", 0.3465, 0.7513, 0.0863]], "relaxed_in": "r²SCAN", "starting_structure": "a guess, made by putting other elements into another crystal's structure, and relaxing or resizing it with learned potentials"}, "values": {"magnetic_order": "none", "kind_of_order_is_decided_in_this_method": true, "net_moment_μB_per_formula_unit": 0.0}, "ground_state": {"method": "r²SCAN", "program": "dft", "energy_above_hull_meV_per_atom": 0}, "notes_on_the_results": {"notes": ["The crystal's relaxation moved far from the starting structure.", "No moments survive from a start with parallel spins."]}}